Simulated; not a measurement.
{"series": "Wet etching of Si(OH)₃–F by H₃O⁺ (hydrolysis)", "what_changes": "the number of explicit waters", "about": "These values are gathered from the members' own records, and the series may have further members that aren't given here. A pair of members is compared in the methods that have both. The methods disagree on it if two put it in opposite orders, each by more than any stated margin, and it's otherwise too close to tell if one is within that margin. Signs are counted likewise. A percentage is null where the mean size is within the margin. Agreement between methods doesn't show that they're right.", "quantities": [{"quantity": "the free-energy barrier at 25 °C, in kJ/mol, as the largest rise from the separate reactants, their complex or an intermediate", "methods_and_checks": ["Each cluster is a free molecule, whose name gives the bond that breaks after a dash, or as atoms 1 and 2 of its SMILES, and one step's rate isn't a film's etch rate. The functionals' values are def2-TZVPD single points by PySCF 2.15.1, in SMD water unless another continuum is named, on B3LYP-D4's structures, which a learned potential proposed, and with B3LYP-D4's vibrations. Any CCSD(T) is Psi4 1.11's DLPNO, with MP2's correction to the basis limit and ωB97M-V's solvation. The separate reactants are the cluster alone, and the etchant with its waters, each at 1 mol/L but for water, which is pure. Every method's barrier is along the path whose top is the lowest found by ωB97M-V, though it may start from a minimum beside that path, and every method's highest free energy is on that same path, which needn't be the lowest by the other methods. These calculations missed their check against measurements. ωB97M-V's barriers are 13 kJ/mol (17%) off on average for molecules in water, and order 49 of 53 clearly different pairs rightly, but its differences are about as far off as the measured ones are large. Against films' etch rates it's 27 kJ/mol (30%) off for Si, Ge and their compounds, and 44 (54%) too low for metals' oxides. It orders only 24 of 35 clear pairs of films rightly, and wrongly makes nitride faster than silica in dilute HF, and Ge slower than Si in H₂O₂.", {"for": ["no further water molecules", "1 further water molecule"], "about": "The continuum alone hydrates a small ion too weakly, so with few waters the separate reactants lie too high, by tens of kJ/mol where there are none, and the levels above them are too low. The barrier can still be much higher, with so little water to carry a proton or hydrate the group that leaves."}, "Water's own path also runs in such a bath, so a barrier above water's doesn't mean that this etchant slows the step.", {"for": ["2 further water molecules", "3 further water molecules", "4 further water molecules", "6 further water molecules"], "about": "H₃O⁺ has to stay beside the bond, and one of its own few waters attacks, so its barrier is probably higher than in a bath. "}], "members": [{"member": "no further water molecules", "note": "Associative.", "ωB97M-V": 140.1, "PBE0-D3(BJ)": 137.1, "r²SCAN-D4": 133.5, "LC-ωPBE-D3(BJ)": 136.3, "CCSD(T)": 153.4, "ωB97M-V in C-PCM": 128.9}, {"member": "1 further water molecule", "note": "Associative.", "ωB97M-V": 110.9, "PBE0-D3(BJ)": 115.3, "r²SCAN-D4": 113.4, "LC-ωPBE-D3(BJ)": 114.3, "CCSD(T)": 117.7, "ωB97M-V in C-PCM": 106.7}, {"member": "2 further water molecules", "note": "Associative.", "PBE0-D3(BJ)": 88.6, "r²SCAN-D4": 83.0, "CCSD(T)": 97.4, "ωB97M-V in C-PCM": 88.4}, {"member": "3 further water molecules", "note": "Associative.", "PBE0-D3(BJ)": 96.8, "r²SCAN-D4": 90.5, "LC-ωPBE-D3(BJ)": 98.3, "CCSD(T)": 109.3, "ωB97M-V in C-PCM": 103.9}, {"member": "4 further water molecules", "note": "Associative.", "PBE0-D3(BJ)": 87.3, "r²SCAN-D4": 79.3, "LC-ωPBE-D3(BJ)": 89.1, "CCSD(T)": 104.8}, {"member": "6 further water molecules", "note": "Associative.", "PBE0-D3(BJ)": 74.8, "r²SCAN-D4": 66.8, "LC-ωPBE-D3(BJ)": 82.4, "ωB97M-V in C-PCM": 91.9}]}, {"quantity": "the path's highest free energy above the separate reactants at 25 °C, in kJ/mol", "methods_and_checks": ["Each cluster is a free molecule, whose name gives the bond that breaks after a dash, or as atoms 1 and 2 of its SMILES, and one step's rate isn't a film's etch rate. The functionals' values are def2-TZVPD single points by PySCF 2.15.1, in SMD water unless another continuum is named, on B3LYP-D4's structures, which a learned potential proposed, and with B3LYP-D4's vibrations. Any CCSD(T) is Psi4 1.11's DLPNO, with MP2's correction to the basis limit and ωB97M-V's solvation. The separate reactants are the cluster alone, and the etchant with its waters, each at 1 mol/L but for water, which is pure. Every method's barrier is along the path whose top is the lowest found by ωB97M-V, though it may start from a minimum beside that path, and every method's highest free energy is on that same path, which needn't be the lowest by the other methods. These calculations missed their check against measurements. ωB97M-V's barriers are 13 kJ/mol (17%) off on average for molecules in water, and order 49 of 53 clearly different pairs rightly, but its differences are about as far off as the measured ones are large. Against films' etch rates it's 27 kJ/mol (30%) off for Si, Ge and their compounds, and 44 (54%) too low for metals' oxides. It orders only 24 of 35 clear pairs of films rightly, and wrongly makes nitride faster than silica in dilute HF, and Ge slower than Si in H₂O₂.", {"for": ["no further water molecules", "1 further water molecule"], "about": "The continuum alone hydrates a small ion too weakly, so with few waters the separate reactants lie too high, by tens of kJ/mol where there are none, and the levels above them are too low. The barrier can still be much higher, with so little water to carry a proton or hydrate the group that leaves."}, "Water's own path also runs in such a bath, so a barrier above water's doesn't mean that this etchant slows the step.", {"for": ["2 further water molecules", "3 further water molecules", "4 further water molecules", "6 further water molecules"], "about": "H₃O⁺ has to stay beside the bond, and one of its own few waters attacks, so its barrier is probably higher than in a bath. "}], "members": [{"member": "no further water molecules", "ωB97M-V": 140.1, "PBE0-D3(BJ)": 136.2, "r²SCAN-D4": 133.5, "LC-ωPBE-D3(BJ)": 136.3, "CCSD(T)": 153.4, "ωB97M-V in C-PCM": 125.0}, {"member": "1 further water molecule", "ωB97M-V": 110.9, "PBE0-D3(BJ)": 115.3, "r²SCAN-D4": 113.4, "LC-ωPBE-D3(BJ)": 114.3, "CCSD(T)": 117.7, "ωB97M-V in C-PCM": 106.7}, {"member": "2 further water molecules", "PBE0-D3(BJ)": 88.6, "r²SCAN-D4": 83.0, "CCSD(T)": 97.4, "ωB97M-V in C-PCM": 88.4}, {"member": "3 further water molecules", "PBE0-D3(BJ)": 96.8, "r²SCAN-D4": 90.5, "LC-ωPBE-D3(BJ)": 98.3, "CCSD(T)": 109.3, "ωB97M-V in C-PCM": 103.9}, {"member": "4 further water molecules", "PBE0-D3(BJ)": 87.3, "r²SCAN-D4": 79.3, "LC-ωPBE-D3(BJ)": 89.1, "CCSD(T)": 104.8}, {"member": "6 further water molecules", "PBE0-D3(BJ)": 74.8, "r²SCAN-D4": 66.8, "LC-ωPBE-D3(BJ)": 82.4, "ωB97M-V in C-PCM": 91.9}]}]}